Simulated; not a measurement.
{"formula": "CaIn6Te10", "space_group": "C2", "property": "band gap", "method": {"name": "HSE06, without phonons or spin–orbit coupling, but for the values that name the coupling", "program": "dft", "known_error": "In our tests on 150 semiconductors to which it gave 1 to 4 eV, HSE06 missed the measured gap by 0.3 eV on average, and was up to about 1 eV too narrow in ionic ones."}, "notes": ["The change that spin–orbit coupling makes to the gap is from HSE06 made self-consistent with it.", "HSE06's band edges weren't searched for again with the coupling, so its gap with that may really be narrower.", "In our tests on 16 gaps under 4 eV, HSE06 with the coupling was 0.2 eV narrower than measured on average, and it can be 1 eV narrower in an ionic crystal."], "caution": "The crystal's structure or ground state is in some doubt; see the notes after the results.", "structure": {"cell": {"a": 15.385, "b": 15.035, "c": 10.649, "beta": 90.52}, "sites": [["Ca", "4c", 0.1274, 0.0024, 0.2543], ["In", "4c", 0.0377, 0.6623, 0.3291], ["In", "4c", 0.0462, 0.174, 0.8278], ["In", "4c", 0.1439, 0.8604, 0.5736], ["In", "4c", 0.2075, 0.2394, 0.1279], ["In", "4c", 0.216, 0.5243, 0.1569], ["In", "4c", 0.2451, 0.2939, 0.749], ["Te", "2a", 0, 0.0404, 0], ["Te", "2b", 0, 0.9658, 0.5], ["Te", "4c", 0.0541, 0.4897, 0.2508], ["Te", "4c", 0.085, 0.7969, 0.1605], ["Te", "4c", 0.0953, 0.2075, 0.3289], ["Te", "4c", 0.1166, 0.3302, 0.9341], ["Te", "4c", 0.1312, 0.6752, 0.5651], ["Te", "4c", 0.1675, 0.8762, 0.8355], ["Te", "4c", 0.1842, 0.1257, 0.6674], ["Te", "4c", 0.2093, 0.5769, 0.905], ["Te", "4c", 0.2192, 0.4252, 0.5689]], "relaxed_in": "r²SCAN+rVV10", "starting_structure": "a guess, made by putting other elements into another crystal's structure, and relaxing or resizing it with learned potentials"}, "values": {"band_gap_eV": 1.7, "gap_type": "direct", "valence_top_at": "Γ", "conduction_bottom_at": "Γ", "least_direct_gap_eV": 1.7, "band_gap_with_spin_orbit_eV": 1.52, "least_direct_gap_with_spin_orbit_eV": 1.52}, "ground_state": {"method": "r²SCAN+rVV10", "program": "dft", "energy_above_hull_meV_per_atom": 6, "band_gap_eV": 1.33, "band_gap_with_spin_orbit_eV": 1.18, "magnetic_order": "none"}, "notes_on_the_results": {"notes": ["The remaining notes are on the crystal's structure and ground state.", "The ground state's band edges weren't searched for again with spin–orbit coupling, so its gap with that may be too wide."]}, "run_times": {"this_property": ["HSE06 single point with band energies, 2 runs (34 atoms, 4 k-points): 40 s (bands at 1 k-point) and 1.7 min (bands at 4 k-points) on 32 vCPUs (Intel Xeon).", "HSE06+SOC single point with band energies (34 atoms, 4 k-points, bands at 1 k-point): 7.0 min on 32 vCPUs (Intel Xeon).", "Together these used 5.0 vCPU-hours."]}}